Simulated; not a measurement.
{"formula": "KCmTe4", "space_group": "P4/nbm", "property": "orbital make-up of the electronic states", "method": {"name": "r²SCAN+rVV10, with Löwdin's projections of the states", "program": "our DFT code", "known_error": "In our tests on 61 crystals, our DFT code and VASP agreed within 0.05 eV on a centre and 1 point on a share nine times in ten, but another choice of orbitals often changes a share by 10 to 60% of itself, and typically moves a centre by 0.1 eV, or by 0.3 for an early metal's d and 0.7 for a metal's p."}, "notes": ["Our DFT code projects the states on free atoms' orbitals, made orthogonal by Löwdin's method, and our own script averages over energy, so counts and shares are approximate.", "A shell's centre is the mean energy of the middle 80% of its filled states, over all its element's atoms, and its marks are the means around their 10% and 90% points. Its count includes its share of the bonds, so a formally empty shell has one too.", "Energies are from the valence-band top, and states are counted down to −12 eV, or −17 for K 3p, Cm 6d, Te 5s and Te 5p. A shell may have gaps between its marks, so its centre is a mean and needn't be a level. Weight in a distant band can pull a mark far out, and the centre too.", "In reality the 5f states of Cm are much changed by spin–orbit coupling and by correlation, which are left out, so their figures are only a rough guide.", "The shares of the highest filled and the lowest empty state are means over any states that are degenerate with them. Those within 0.3 eV can differ, since a flatter band nearby can outweigh that state.", "The rest of the states lies in shells that aren't named, such as most elements' outer s, or in no orbital, as between the atoms. Most metals' empty p shells aren't projected on, so their neighbours' counts and shares take in part of that weight.", "The d shell of Cm is wide enough to take in part of the neighbours' states, so its weight in the filled states can be too high.", "These states are calculated without spin–orbit coupling, which would split Te 5p.", "The remaining notes are on the crystal's structure and ground state.", "Nearly all the compounds of Cm from which the hull is built are copies of like elements' compounds, so a missing competing phase is likelier than usual.", "Without spin–orbit coupling, a narrow gap in r²SCAN+rVV10 of a compound of Sb, Te, Hg or Tl can be too wide as well as too narrow.", "r²SCAN+rVV10 can choose the wrong magnetic order, or give one to a crystal that really has none."], "caution": "The crystal's structure or ground state is in some doubt; see the notes after the results.", "structure": {"origin_choice": 2, "cell": {"a": 6.876, "c": 8.656}, "sites": [["K", "2a", 0.25, 0.25, 0], ["Cm", "2b", 0.25, 0.25, 0.5], ["Te", "8m", 0.1062, 0.8938, 0.2837]], "relaxed_in": "r²SCAN+rVV10", "starting_structure": "a guess, made by putting other elements into another crystal's structure, with its cell estimated from like compounds, by learned potentials and a fit to DFT's volumes"}, "values": {"filled_shells": {"K 3p": {"electrons_per_atom": 6.0, "centre_eV": -14.51, "lower_mark_eV": -14.5, "upper_mark_eV": -14.5}, "Cm 6d": {"electrons_per_atom": 2.1, "centre_eV": null, "lower_mark_eV": null, "upper_mark_eV": -1.2}, "Cm 5f": {"electrons_per_atom": 7.1, "centre_eV": -3.82, "lower_mark_eV": -4.0, "upper_mark_eV": -3.4}, "Te 5s": {"electrons_per_atom": 1.8, "centre_eV": -11.27, "lower_mark_eV": -12.7, "upper_mark_eV": -8.9}, "Te 5p": {"electrons_per_atom": 4.4, "centre_eV": -2.82, "lower_mark_eV": -5.1, "upper_mark_eV": -1.2}}, "shares_within_0.3_eV_of_the_valence_band_top_percent": {"Te 5p": 75, "Cm 5f": 13, "Cm 6d": 11, "the rest": 1}, "shares_within_0.3_eV_of_the_conduction_band_bottom_percent": {"Te 5p": 59, "Cm 6d": 16, "Cm 5f": 11, "Te 5s": 7, "the rest": 7}, "shares_of_the_highest_filled_state_percent": {"Te 5p": 71, "Cm 5f": 16, "Cm 6d": 11, "the rest": 1}, "shares_of_the_lowest_empty_state_percent": {"Te 5p": 54, "Cm 6d": 23, "Te 5s": 11, "Cm 5f": 5, "the rest": 7}}, "ground_state": {"method": "r²SCAN+rVV10", "program": "our DFT code", "energy_above_hull_meV_per_atom": 0, "magnetic_order": "antiferromagnetic"}, "notes_on_the_results": {"notes": ["Part of Cm 6d lies far down, among the s bands, which pull its lower mark down to −11.2 eV, and can pull its centre too, which comes out at −3.65 eV, so neither is given as a value.", "The highest energy at which K 3p holds most of the states is −14.46 eV, and the next band begins 1.25 eV above that.", "The remaining notes are on the crystal's structure and ground state.", "The ground state's band edges weren't searched for again with spin–orbit coupling, so its gap with that may be too wide."]}, "run_times": {"this_property": ["Our DFT code, r²SCAN+rVV10 single point with density of states (24 atoms, 4×4×4 k-mesh, 7×7×7 k-mesh for the density of states, spin-polarised): 3.2 min on 16 vCPUs (Intel Xeon)."]}}